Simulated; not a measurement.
{"property": "how strain changes a point defect's energies", "host": "rhombohedral LaAlO3", "formula": "LaAlO3", "defect": "Ca on a site of La paired with a vacancy of O", "symbol": "Ca_La–v_O", "method": "Plane-wave PAW DFT, in a supercell of 160 sites with one k-point away from Γ, Gaussian smearing of 0.01 eV and no symmetry, at 0 K and without vibrations, dispersion or spin–orbit coupling. Each charge starts from its own lowest site, structure and spin, which a search of many sites, rebonded shapes and random moves had found in r²SCAN and HSE06, without strain and with an older build. HSE06 relaxed the atoms to 0.005 eV/Å without strain, and to 0.01 at each strain of the series. DD-r²SCAN and r²SCAN each moved the atoms again, without strain. Each method has its own lattice and elastic constants, and its cutoff's middle is 510 eV in HSE06, 570 eV in DD-r²SCAN and 570 eV in r²SCAN. DD-r²SCAN is a dielectric-dependent global hybrid on r²SCAN, whose 22.6% of exact exchange is the inverse of r²SCAN's optical permittivity. Each relaxed cell was searched for lower electronic states, with an open shell's net spin held. A strained one starts from the unstrained structure and magnetic order, so another form may come lower under strain. Dipoles come from the stress less the perfect supercell's, averaged over the defect's own symmetry. Charged formation energies have Kumagai and Oba's correction, with r²SCAN's static permittivity and its slope in the strain. Their dipoles take the band edge's own slope, in place of the program's estimated offset.", "known_error": "Against measurements, and as a share of their mean size, HSE06 missed the volumes of 12 dopants in Si, Ge, GaAs and diamond by 20% on average, the pressure shifts of 16 levels in Si, Ge, GaAs and InP by 19%, and the traceless dipoles of 6 defects in Si and diamond by 26%, with every clear sign right. Most of those levels' shifts are largely the band's own. No other host was checked, and so no oxide or nitride.", "definitions": "Strain and stress are positive in tension. The conventional cell's a lies along x and its b in the plane of x and y, and tensors are listed as xx, yy, zz, yz, xz and xy. The elastic dipole is minus the formation energy's slope in the strain, with the atoms' chemical potentials fixed. The relaxation volume is that energy's slope in the pressure, where 1 Å³ is 6.24 meV/GPa. It's the crystal's change of volume at a fixed number of sites. An atom's listed neighbours are only its nearest, and may leave out bonds that are over about a tenth longer. So these volumes and the series leave out the new site that a vacancy's atom may take elsewhere, which its formation volume and enthalpy would include. A charged defect's values depend on where its electrons go, and have the Fermi level tied to the valence band's top unless they name the conduction band. Where a strain splits either edge, dipoles and slopes take its mean, while the series takes the highest valence state and the lowest conduction one. Under biaxial strain the crystal is a film on the named plane with a free face, and under uniaxial stress a bar along the named direction with free sides, both by linear elasticity. Slopes are for the printed orientation under each equivalent plane or direction. The series takes at each sign the one that lowers the energy most, as if the defect could turn. Each charge is oriented and turned by itself, so the difference of two charges' printed slopes needn't be a level's. The values hold only for the printed form and its copies under the host's symmetry. Any form on an unlike site or along an unlike bond wasn't strained, though it can lie close in energy and have slopes of the other sign.", "notes": ["This host's stress is far from linear in a strain of 1%, so its elastic constants, and the volumes and slopes that rest on them, are rough.", "At the charge -1: In the search this pair lay above its separated parts at every Fermi level, so it isn't bound, and would last only while they can't move.", "By the search it can also take the charge +2, at which it wasn't strained.", "All the methods share a supercell and k-point that needn't have the host's symmetry. Where an unpaired electron has nearly equal orbitals to choose from, that can pick one or turn the dipole.", "At a biaxial strain of -2% in HSE06, the charge +1 may have changed its form, as an atom moved 0.19 Å and its energy is 228 meV higher than the stresses account for.", "The series has no value for the charge +1 at a biaxial strain of -1%, since the whole supercell distorted, so the strained host may not be stable around it.", "The series has no value for the charge 0 at a biaxial strain of -2% and a biaxial strain of -1%, since the whole supercell distorted, so the strained host may not be stable around it.", "The series has no value for the charge -1 at a biaxial strain of -2% and a biaxial strain of -1%, since the whole supercell distorted, so the strained host may not be stable around it."], "host_crystal": {"space_group": "R-3c", "a_b_c_Å": {"HSE06": [5.359, 5.359, 13.07], "DD-r²SCAN": [5.341, 5.341, 13.046], "r²SCAN": [5.369, 5.369, 13.111]}, "volume_per_atom_Å3": {"HSE06": 10.83, "DD-r²SCAN": 10.74, "r²SCAN": 10.91}, "bulk_modulus_GPa": {"HSE06": 200, "DD-r²SCAN": 211, "r²SCAN": 200}, "elastic_constants_in_HSE06_GPa": {"C11": 333, "C12": 166, "C13": 95, "C14": 47, "C24": -47, "C33": 425, "C44": 115, "C56": 47, "C66": 83}, "band_gap_eV": {"HSE06": 5.46, "DD-r²SCAN": 6.22, "r²SCAN": 4.39}, "gap_under_pressure_meV_per_GPa": {"HSE06": -9.1, "DD-r²SCAN": -8.3, "r²SCAN": -5.9}, "dipole_to_add_per_unit_charge_for_the_conduction_band_in_HSE06_eV": [-3.9, -3.9, 2.6, 0.0, 0.0, 0.0]}, "states": [{"charge": 1, "net_spin_μB": 0, "structure_in_HSE06": {"point_group_within_0.1_Å": "2", "in_words": "One Ca has 2 O at 2.42 Å, 9 O at 2.58 to 2.89 Å and 6 Al at 3.11 to 3.26 Å, and lies 0.18 Å from a site of La, which in the perfect crystal has 12 neighbours at a mean 2.68 Å. A site of O, which in the perfect crystal has 6 neighbours at a mean 2.42 Å, is empty, with 2 Al at 2.07 Å, 1 Ca at 2.67 Å, 2 La at 2.77 Å and 1 La at 2.95 Å from its middle.", "nearest_atoms_Å": ["Ca 0.67 -1.17 0.00", "Al 0.70 2.16 -1.18", "Al -2.22 0.48 1.18", "O 3.09 -1.02 0.01", "O -0.66 -3.18 -0.01", "O 0.63 0.52 -2.03", "O -0.77 -0.29 2.03", "O 1.83 -1.94 -2.17", "O -2.20 -0.92 -0.04", "O 1.91 1.45 0.03", "O 0.76 -2.55 2.17", "O 2.02 -3.50 0.00", "La 0.65 2.08 2.25", "La -2.12 0.48 -2.25", "O 1.90 -0.08 2.25", "O -0.88 -1.68 -2.25", "La -2.14 3.70 0.00", "Al 3.25 -2.55 -1.08", "Al 0.59 -4.09 1.08", "Al 0.57 -1.02 -3.23"]}, "Bader_charges_and_volumes_in_HSE06": "Ca +1.63 e and 11.8 Å³; the perfect host's Al +2.59 e and 3.1 Å³; the perfect host's La +2.19 e and 16.3 Å³; the perfect host's O -1.59 e and 11.6 Å³", "elastic_dipole_eV": {"HSE06": [-3.4, -2.7, -3.1, 1.0, 1.7, -0.6], "DD-r²SCAN": [-4.2, -3.1, -3.7, 1.0, 1.8, -1.0], "r²SCAN": [-4.0, -3.1, -3.7, 1.0, 1.7, -0.8]}, "relaxation_volume_Å3": {"HSE06": -2.5, "DD-r²SCAN": -2.8, "r²SCAN": -2.9}, "relaxation_volume_with_the_Fermi_level_at_the_conduction_band_Å3": {"HSE06": -3.9, "DD-r²SCAN": -4.1, "r²SCAN": -3.8}, "slopes_of_the_formation_energy": {"meV_per_%_of_biaxial_strain": {"(0 0 1)": {"HSE06": 46, "DD-r²SCAN": 57, "r²SCAN": 55}}, "meV_per_%_of_strain_under_uniaxial_stress": {"[1 0 0], [1 1 0]": {"HSE06": 22, "DD-r²SCAN": 28, "r²SCAN": 26}, "[0 1 0]": {"HSE06": -14, "DD-r²SCAN": -17, "r²SCAN": -14}}}}, {"charge": 0, "net_spin_μB": 1, "structure_in_HSE06": {"point_group_within_0.04_Å": "2", "in_words": "One Ca has 2 O at 2.45 Å, 9 O at 2.62 to 2.89 Å and 6 Al at 3.17 to 3.25 Å, and lies on a site of La, which in the perfect crystal has 12 neighbours at a mean 2.68 Å. A site of O, which in the perfect crystal has 6 neighbours at a mean 2.42 Å, is empty, with 2 Al at 2.00 Å, 1 Ca at 2.60 Å, 2 La at 2.69 Å and 1 La at 2.89 Å from its middle. The largest moments, in μB, are 0.15 on Al, 0.15 on Al, 0.12 on La and 0.12 on La.", "nearest_atoms_Å": ["Ca -1.31 0.00 0.00", "Al 1.47 -1.63 -1.14", "Al 1.47 1.63 1.14", "O -2.46 -2.16 0.01", "O -2.46 2.16 -0.01", "O 0.08 -0.89 -2.13", "O 0.08 0.89 2.13", "O -2.63 -0.62 -2.18", "O -2.63 0.62 2.18", "O 0.24 -2.44 0.01", "O 0.24 2.44 -0.01", "La 1.44 -1.56 2.19", "La 1.44 1.56 -2.19", "O -1.03 1.58 -2.22", "O -1.03 -1.58 2.22", "O -4.10 0.00 0.00", "La 4.17 0.00 0.00", "Al -3.87 -1.54 -1.08", "Al -3.87 1.54 1.08", "Al -1.21 0.01 -3.24"]}, "Bader_charges_and_volumes_in_HSE06": "Ca +1.62 e and 11.9 Å³", "elastic_dipole_eV": {"HSE06": [-2.5, -4.6, -3.7, -1.0, 0.0, 0.0], "DD-r²SCAN": [-2.9, -5.3, -4.3, -1.0, 0.0, 0.0], "r²SCAN": [-3.1, -5.0, -4.3, -1.0, 0.0, 0.0]}, "relaxation_volume_Å3": {"HSE06": -2.9, "DD-r²SCAN": -3.2, "r²SCAN": -3.3}, "slopes_of_the_formation_energy": {"meV_per_%_of_biaxial_strain": {"(0 0 1)": {"HSE06": 55, "DD-r²SCAN": 63, "r²SCAN": 61}}, "meV_per_%_of_strain_under_uniaxial_stress": {"[1 0 0]": {"HSE06": -10, "DD-r²SCAN": -10, "r²SCAN": -7}, "[1 1 0], [0 1 0]": {"HSE06": 23, "DD-r²SCAN": 27, "r²SCAN": 24}}}}, {"charge": -1, "net_spin_μB": 0, "structure_in_HSE06": {"point_group_within_0.1_Å": "2", "in_words": "One Ca has 3 O at 2.48 to 2.49 Å, 8 O at 2.64 to 2.89 Å and 6 Al at 3.23 to 3.26 Å, and lies on a site of La, which in the perfect crystal has 12 neighbours at a mean 2.68 Å. A site of O, which in the perfect crystal has 6 neighbours at a mean 2.42 Å, is empty, with 2 Al at 1.89 Å, 1 La at 2.46 Å, 2 La at 2.64 Å and 1 Ca at 2.84 Å from its middle.", "nearest_atoms_Å": ["Ca 1.41 0.00 0.00", "Al -1.22 1.54 1.08", "Al -1.22 -1.54 -1.08", "La -3.89 0.00 0.00", "O 0.16 2.15 -0.03", "O 0.16 -2.15 0.03", "O 3.90 0.00 0.00", "La -1.22 1.52 -2.14", "La -1.22 -1.52 2.14", "O 0.02 0.62 2.16", "O 0.02 -0.62 -2.16", "O 1.64 1.56 -2.20", "O 1.64 -1.56 2.20", "O 2.71 -0.94 -2.23", "O 2.71 0.94 2.23", "O 2.86 -2.50 -0.03", "O 2.86 2.50 0.02", "Al 1.43 3.07 -1.09", "Al 1.43 0.00 -3.25", "Al 1.43 0.00 3.25"]}, "Bader_charges_and_volumes_in_HSE06": "Ca +1.62 e and 11.7 Å³", "elastic_dipole_eV": {"HSE06": [-2.0, -6.7, -2.7, -1.7, 0.0, 0.0], "DD-r²SCAN": [-2.1, -7.3, -3.1, -1.5, 0.0, 0.0], "r²SCAN": [-2.4, -7.1, -3.3, -1.6, 0.0, 0.0]}, "relaxation_volume_Å3": {"HSE06": -3.1, "DD-r²SCAN": -3.2, "r²SCAN": -3.4}, "relaxation_volume_with_the_Fermi_level_at_the_conduction_band_Å3": {"HSE06": -1.6, "DD-r²SCAN": -1.8, "r²SCAN": -2.5}, "slopes_of_the_formation_energy": {"meV_per_%_of_biaxial_strain": {"(0 0 1)": {"HSE06": 75, "DD-r²SCAN": 81, "r²SCAN": 81}}, "meV_per_%_of_strain_under_uniaxial_stress": {"[1 0 0]": {"HSE06": -31, "DD-r²SCAN": -30, "r²SCAN": -29}, "[1 1 0], [0 1 0]": {"HSE06": 40, "DD-r²SCAN": 44, "r²SCAN": 42}}}}], "levels": [{"transition": "(+1/0)", "above_the_valence_band_eV": {"HSE06": 3.81, "DD-r²SCAN": 4.27, "r²SCAN": 3.02}, "growth_of_its_distance_from_the_valence_band_meV_per_GPa": {"HSE06": -3, "DD-r²SCAN": -2, "r²SCAN": -3}, "growth_of_its_distance_from_the_conduction_band_meV_per_GPa": {"HSE06": -6, "DD-r²SCAN": -6, "r²SCAN": -3}}, {"transition": "(0/-1)", "notes": ["These charges' lowest forms are different centres, on unlike sites, along unlike axes or with their parts exchanged. So this level and its shifts hold only if the defect can move from one to the other."], "above_the_valence_band_eV": {"HSE06": 4.13, "DD-r²SCAN": 4.7, "r²SCAN": 3.4}, "growth_of_its_distance_from_the_valence_band_meV_per_GPa": {"HSE06": -1, "DD-r²SCAN": 0, "r²SCAN": -1}, "growth_of_its_distance_from_the_conduction_band_meV_per_GPa": {"HSE06": -8, "DD-r²SCAN": -8, "r²SCAN": -5}}], "agreement_of_the_methods": "Each of the defect's volumes and slopes has 3 methods. Of the 16 that aren't close to zero, they agree on every sign, and their range is a median 14% of the largest size.", "series_in_HSE06": {"hydrostatic_pressure": {"volume_change_%": [-1.5, 0.0, 1.5], "pressure_GPa": [3.1, 0.0, -2.89], "band_gap_eV": [5.426, 5.456, 5.486], "charge_+1": {"change_in_formation_energy_meV": [-53, 0, 42], "the_same_at_the_conduction_band_meV": [-83, 0, 72], "mean_distance_from_Ca_to_its_7_nearest_O_Å": [2.557, 2.568, 2.579], "mean_distance_from_an_empty_site_of_O_to_its_neighbours_Å": [2.531, 2.549, 2.568]}, "charge_0": {"change_in_formation_energy_meV": [-60, 0, 48], "mean_distance_from_Ca_to_its_8_nearest_O_Å": [2.614, 2.626, 2.64], "mean_distance_from_an_empty_site_of_O_to_its_neighbours_Å": [2.459, 2.477, 2.495]}, "charge_-1": {"change_in_formation_energy_meV": [-64, 0, 53], "mean_distance_from_Ca_to_its_9_nearest_O_Å": [2.618, 2.63, 2.642], "mean_distance_from_an_empty_site_of_O_to_its_neighbours_Å": [2.378, 2.393, 2.409]}, "(+1/0)_above_the_valence_band_eV": [3.807, 3.814, 3.82], "(0/-1)_between_different_centres_above_the_valence_band_eV": [4.131, 4.135, 4.14]}, "biaxial_strain_on_(0 0 1)": {"strain_%": [-2.0, -1.0, 0.0, 1.0, 2.0], "stress_GPa": [-9.81, -4.72, 0.0, 4.4, 8.5], "volume_change_per_unit_strain": 1.55, "band_gap_eV": [5.244, 5.36, 5.456, 5.516, 5.526], "rise_of_the_valence_top_beyond_its_mean_slope_meV": [13, 3, 0, 23, 87], "charge_+1": {"change_in_formation_energy_meV": [-133, null, 0, 57, 126], "the_same_at_the_conduction_band_meV": [-345, null, 0, 117, 196], "mean_distance_from_Ca_to_its_7_nearest_O_Å": [2.625, null, 2.568, 2.57, 2.574], "mean_distance_from_an_empty_site_of_O_to_its_neighbours_Å": [2.512, null, 2.549, 2.57, 2.592]}, "charge_0": {"change_in_formation_energy_meV": [null, null, 0, 42, 62], "mean_distance_from_Ca_to_its_8_nearest_O_Å": [null, null, 2.626, 2.627, 2.63], "mean_distance_from_an_empty_site_of_O_to_its_neighbours_Å": [null, null, 2.477, 2.497, 2.518]}, "charge_-1": {"change_in_formation_energy_meV": [null, null, 0, 38, 14], "mean_distance_from_Ca_to_its_9_nearest_O_Å": [null, null, 2.63, 2.635, 2.641], "mean_distance_from_an_empty_site_of_O_to_its_neighbours_Å": [null, null, 2.393, 2.412, 2.429]}, "(+1/0)_above_the_valence_band_eV": [null, null, 3.814, 3.799, 3.75], "(0/-1)_between_different_centres_above_the_valence_band_eV": [null, null, 4.135, 4.131, 4.087]}, "uniaxial_stress_along_[1 0 0]_unless_another_is_named": {"strain_%": [-1.0, 0.0, 1.0], "stress_GPa": [-2.82, 0.0, 3.0], "volume_change_per_unit_strain": 0.34, "band_gap_eV": [4.99, 5.456, 5.163], "rise_of_the_valence_top_beyond_its_mean_slope_meV": [78, 0, 32], "charge_+1": {"direction": ["[1 0 0]", null, "[0 1 0]"], "change_in_formation_energy_meV": [60, 0, 34], "the_same_at_the_conduction_band_meV": [-406, 0, -260], "mean_distance_from_Ca_to_its_7_nearest_O_Å": [2.592, 2.568, 2.595], "mean_distance_from_an_empty_site_of_O_to_its_neighbours_Å": [2.55, 2.549, 2.559]}, "charge_0": {"direction": ["[1 1 0]", null, "[1 0 0]"], "change_in_formation_energy_meV": [-24, 0, 2], "mean_distance_from_Ca_to_its_8_nearest_O_Å": [2.638, 2.626, 2.642], "mean_distance_from_an_empty_site_of_O_to_its_neighbours_Å": [2.476, 2.477, 2.487]}, "charge_-1": {"direction": ["[1 1 0]", null, "[1 0 0]"], "change_in_formation_energy_meV": [-111, 0, -43], "mean_distance_from_Ca_to_its_9_nearest_O_Å": [2.638, 2.63, 2.64], "mean_distance_from_an_empty_site_of_O_to_its_neighbours_Å": [2.391, 2.393, 2.4]}, "(+1/0)_above_the_valence_band_eV": [3.729, 3.814, 3.782], "(0/-1)_between_different_centres_above_the_valence_band_eV": [4.048, 4.135, 4.09]}}, "run_times": ["HSE06 relaxation and search for lower states of the perfect supercell, in the DFT code (160 atoms): 37 s on one H200.", "HSE06 relaxation and search for lower states, in the DFT code, 3 runs (159 atoms): 32 to 37 s each on one H100.", "HSE06 relaxations and searches for lower states under strain of the perfect supercell, in the DFT code, 5 runs (160 atoms): 50 to 96 s each on one H200.", "HSE06 relaxations and searches for lower states under strain, in the DFT code, 3 runs (159 atoms): 192 to 209 s each on one H100.", "DD-r²SCAN relaxation and search for lower states of the perfect supercell, in the DFT code (160 atoms): 49 s on one H200.", "DD-r²SCAN relaxation and search for lower states, in the DFT code, 3 runs (159 atoms): 37 to 42 s each on one H100.", "r²SCAN relaxation and search for lower states of the perfect supercell, in the DFT code (160 atoms): 339 s on 8 vCPUs (AMD EPYC).", "r²SCAN relaxation and search for lower states, in the DFT code, 3 runs (159 atoms): 230 to 523 s each on 8 vCPUs (AMD EPYC 9755)."]}